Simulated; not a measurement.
{"series": "Core-level shifts of the host's atoms around a guest on a site of Al next to Ga on a site of Al in α-Al₂O₃", "what_changes": "the guest and the charge, and with them at times the shape or the kind of site", "about": "These values are gathered from the members' own records, and the series may have further members that aren't given here. A pair of members is compared in the methods that have both. The methods disagree on it if two put it in opposite orders, each by more than any stated margin, and it's otherwise too close to tell if one is within that margin. Signs are counted likewise. A percentage is null where the mean size is within the margin. Agreement between methods doesn't show that they're right.", "quantities": [{"quantity": "the O 1s shift of any O that is bonded to H, or else of the defect's own O, or else of the one whose bonds it changes most, or if our count of bonds finds none, of the one within 5.5 Å that has the largest initial-state shift, against its own site in the perfect crystal (or, if it's on none, the mean of the sites), in eV", "methods_and_checks": ["Each is a ΔSCF shift in VASP, with a whole core hole, on r²SCAN's structure in a cell of 190 sites, and is positive for a higher binding energy. A small v is a vacancy. This method missed its lab check: r²SCAN's shifts of hosts' atoms were a mean 56% off those measured for the same bonds at surfaces, at interfaces and in films, mostly too large at charged defects and too small at neutral ones, and its shifts of guests were 89% off. That of Si–H in silicon had the wrong sign, and no metal's line was checked."], "members": [{"member": "C_Al–Ga_Al(+1)", "note": "The O is on or near a site of its own, 1.3 Å from the nearest part of the defect, and has 1 C at 1.30 Å and 1 Al at 2.00 Å.", "r²SCAN": 2.78, "HSE06": 2.8, "PBEsol": 2.62}, {"member": "Ca_Al–Ga_Al(-1)", "note": "The O is on or near a site of its own, 1.9 Å from the nearest part of the defect, and has 2 Al at 1.80 to 1.90 Å, 1 Ga at 1.88 Å and 1 Ca at 2.28 Å.", "r²SCAN": -0.92, "HSE06": -0.89, "PBEsol": -0.89}, {"member": "Ga_Al–Ga_Al(0)", "note": "The O is on or near a site of its own, 2.0 Å from the nearest part of the defect, and has 2 Al at 1.85 Å and 2 Ga at 2.05 Å.", "r²SCAN": -0.28, "HSE06": -0.26, "PBEsol": -0.27}], "agreement": {"margin": 0.1, "all methods": {"on_each_member's_sign": {"agree": 3, "disagree": 0}, "on_each_pair's_order": {"agree": 3, "disagree": 0}}, "HSE06 against r²SCAN": {"on_each_member's_sign": {"agree": 3, "disagree": 0}, "on_each_pair's_order": {"agree": 3, "disagree": 0}, "mean_difference": 0.0233, "mean_absolute_difference_as_percent_of_the_mean_size": 1.8, "mean_absolute_difference_in_changes_between_members_as_percent_of_their_mean_size": 0.3}, "PBEsol against r²SCAN": {"on_each_member's_sign": {"agree": 3, "disagree": 0}, "on_each_pair's_order": {"agree": 3, "disagree": 0}, "mean_difference": -0.04, "mean_absolute_difference_as_percent_of_the_mean_size": 5.0, "mean_absolute_difference_in_changes_between_members_as_percent_of_their_mean_size": 5.1}}}]}